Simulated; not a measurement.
{"material": "Cm AlGa₃N₄(010) [wurtzite (11-20)] on C222₁ Y₃TaO₇(010)", "family": "junctions of semiconductors and insulators", "design": {"substrate": "Y3TaO7", "film": "AlGa3N4", "fit": 1}, "method": "One abrupt interface between two stoichiometric slabs in vacuum, at 0 K, with the film strained to the substrate. Indices are on the axes of each space group's standard setting. Each crystal was relaxed beforehand in r²SCAN+rVV10 in VASP. The learned potential PET-MAD ranked its faces and endings, and with D3 chose the arrangement, and but for magnetic metals and some other magnets set the film's thinning and inner displacements and each slab's far face, which DFT holds as they are. r²SCAN+rVV10 in our DFT code (PAW, 480 eV, dipole correction) relaxed up to 6 Å on each side of the interface, and the same atoms of each slab alone, for up to three pairs of endings. The values are those of the pair with the highest work of separation less the cost of its two cuts, which is the potential's less what the bare slabs gain in DFT. Band edges are those of the unstrained bulk crystals in HSE06, plus any spin–orbit shift from r²SCAN in VASP, lined up by the atoms' potentials in each slab's middle, and followed to the interface along any field there.", "check_against_measurements": {"summary": "The valence offsets were compared with published measurements on 103 pairs, whatever face was measured, and the conduction offsets on 40, many of them derived from measured gaps. They were 0.91 and 0.93 eV off (root mean square). Half of the valence offsets were within 0.38 eV, but 19 missed by over 1 eV, and the worst by 3.9 eV. Sorted afterwards, those with a face that is said to be made neutral by a partly filled plane, or with a warning of a field, did no better than predicting no change, and those with a gap of over 6 eV were about 1.2 eV off. The work and the dipole are unchecked. About a fifth of the library was added after this comparison: most of its magnets, ordered alloys and semimetals, every crystal of over 24 atoms, and those with Pr, Nd or a noble gas.", "properties": {"valence offset": {"bar": "missed, with a mean error in a change of 0.92 eV, against a bar of 0.35 and 1.76 for predicting no change", "least_change_taken_as_resolved": "0.95 eV"}, "conduction offset": {"bar": "missed, with a mean error in a change of 0.70 eV, against a bar of 0.35 and 1.42 for predicting no change", "least_change_taken_as_resolved": "0.95 eV"}}}, "known_limit": "Our DFT code often warns that a k-mesh, which is shifted off Γ, lacks the crystal's symmetry. For 107 bulk crystals with that warning, the HSE06 gaps were within 0.1 eV of VASP's. Its effect on the slabs is untested.", "warnings": ["AlGa₃N₄ is a small ordered cell, which stands for a crystal whose mixed atoms are usually disordered. Its gap and band edges may differ from a random one's by a few tenths of an eV.", "Nothing tests how far the two crystals would react in time, or whether this interface could be grown. Other faces, endings or oxygen contents can give very different values."], "caution": "Some of these results are doubtful; see the notes after them.", "substrate": {"formula": "Y3TaO7", "space_group": "C222_1", "lattice_lengths_A": [7.451, 10.467, 7.424], "face": "(010)", "cells_in_the_ending": 1, "outer_planes_before_relaxing": "O, Y₂ at 1.3 Å, O₅ at 2.5 Å (the cut goes through a plane of O₆, and leaves it partly filled, with O)", "on_the_relaxed_bare_face": "each element's outermost atom lies at a depth of 0.0 Å for O, 1.3 Å for Y and 3.5 Å for Ta", "hse06_gap_eV": 5.07, "r2scan_rvv10_gap_without_spin_orbit_coupling_eV": 4.06, "spin_orbit_coupling_included": true, "bare_ionisation_energy_eV": 7.03, "bare_electron_affinity_eV": 1.97}, "film": {"formula": "AlGa3N4", "space_group": "Cm", "lattice_lengths_A": [11.642, 3.161, 5.475], "face": "(010)", "cells_in_the_ending": 1, "outer_planes_before_relaxing": "AlGa₃N₄, AlGa₃N₄ at 1.6 Å", "on_the_relaxed_bare_face": "each element's outermost atom lies at a depth of 0.0 Å for N, 0.2 Å for Ga and 0.3 Å for Al", "note": "The lattice lengths are the unstrained crystal's, and the bare levels the strained film's.", "hse06_gap_eV": 3.73, "r2scan_rvv10_gap_without_spin_orbit_coupling_eV": 2.87, "spin_orbit_coupling_included": true, "bare_ionisation_energy_eV": 6.67, "bare_electron_affinity_eV": 2.94}, "fit": "2 cells of AlGa₃N₄(010) on 2 of Y₃TaO₇(010), with [001] along [101], in 110.6 Å² and 368 atoms; the film is strained by +2.4% and −4.0% in the plane and +1.0% along its normal", "values": {"valence_offset_eV": 0.33, "conduction_offset_eV": -1.0, "work_of_separation_J_per_m2": 1.41, "shortest_distance_across_A": 1.74, "interface_dipole_eV": -0.03, "alignment": "straddling (type I), with the lower conduction edge in AlGa₃N₄ and the higher valence edge in AlGa₃N₄"}, "standard_errors": {}, "definitions": {"valence_offset_eV": "The film's valence edge less the substrate's.", "conduction_offset_eV": "The film's conduction edge less the substrate's.", "work_of_separation_J_per_m2": "The energy to part the interface into two relaxed slabs, with the film still strained.", "shortest_distance_across_A": "The shortest distance between an atom of the substrate and one of the film.", "interface_dipole_eV": "How far joining raises the film's levels against the substrate's, from where a common vacuum level puts them."}, "search": ["the learned potential PET-MAD, with D3's dispersion, relaxed 32 placings, and has a work of separation of 1.48 J/m² for this one", "Y₃TaO₇ ends, before relaxing and in one cell of its face, in O, Y₂ at 1.3 Å, O₅ at 2.5 Å (the cut goes through a plane of O₆, and leaves it partly filled, with O)", "AlGa₃N₄ ends, before relaxing and in one cell of its face, in AlGa₃N₄, AlGa₃N₄ at 1.6 Å", "AlGa₃N₄'s indices are on its ordered cell's axes, and its (010) is the (11-20) face of its parent wurtzite"], "other_endings": [], "bonding": "shortest distance across 1.74 Å (Al–O, the film's atom first); contacts within 1.17 times their covalent radii and 0.7 Å of both atoms' shortest: Al–O 0.9 per nm² at 1.74 Å, Ga–O 0.9 per nm² at 1.82 Å, N–Y 3.6 per nm² at 2.41–2.53 Å", "structure": {"cell_A": [[7.424, 7.451, 0.0], [-7.424, 7.451, 0.0], [0.0, 0.0, 56.0]], "symbols": "O Y Y O O O O O O Y Y Ta Ta O O O O O O O Y Y Y Y O O O O O O O Y Y Ta Ta O O O O O O O Y Y Y Y O O O O O O O Y Y Ta Ta O O O O O O O Y Y Y Y O O O O O O O Y Y Ta Ta O O O O O O Y Y O O Y Y O O O O O O Y Y Ta Ta O O O O O O O Y Y Y Y O O O O O O O Y Y Ta Ta O O O O O O O Y Y Y Y O O O O O O O Y Y Ta Ta O O O O O O O Y Y Y Y O O O O O O O Y Y Ta Ta O O O O O O Y Y O Ga Ga Ga Al N N N N Ga Ga Ga Al N N N N Ga Ga Ga Al N N N N Ga Ga Ga Al N N N N Ga Ga Ga Al N N N N Ga Ga Ga Al N N N N Ga Ga Ga Al N N N N Ga Ga Ga Al N N N N Ga Ga Ga Al N N N N Ga Ga Ga Al N N N N Ga Ga Ga Al N N N N Ga Ga Ga Al N N N N Ga Ga Ga Al N N N N Ga Ga Ga Al N N N N Ga Ga Ga Al N N N N Ga Ga Ga Al N N N N Ga Ga Ga Al N N N N Ga Ga Ga Al N N N N Ga Ga Ga Al N N N N Ga Ga Ga Al N N N N Ga Ga Ga Al N N N N Ga Ga Ga Al N N N N Ga Ga Ga Al N N N N Ga Ga Ga Al N N N N", "substrate_atoms": 176, "positions_from_the_learned_potential_A": [[-5.57, 7.44, 7.29], [1.82, 5.82, 8.57], [-5.53, 9.07, 8.57], [1.86, 3.72, 9.32], [-0.17, 13.32, 9.62], [-3.54, 9.02, 9.61], [3.83, 5.86, 9.58], [-0.11, 9.03, 9.57], [-5.57, 7.45, 10.19], [3.6, 3.93, 10.84], [0.11, 3.52, 10.84], [-3.66, 7.48, 10.75], [-0.05, 7.42, 10.75], [-1.86, 7.45, 11.52], [0.18, 1.53, 12.13], [3.53, 5.93, 12.13], [-4.0, 8.75, 12.22], [0.3, 6.17, 12.22], [-1.86, 11.18, 11.93], [1.85, 3.73, 12.2], [-1.9, 9.18, 13.23], [5.62, 5.72, 13.23], [1.8, 1.94, 13.6], [1.91, 5.51, 13.6], [-1.86, 7.45, 14.6], [-5.57, 7.45, 14.7], [-0.31, 9.8, 14.71], [4.02, 5.1, 14.71], [-3.52, 9.65, 14.76], [-0.19, 12.7, 14.76], [1.86, 3.73, 15.34], [-3.71, 7.65, 16.05], [0.0, 7.26, 16.05], [3.71, 3.73, 16.05], [-0.0, 3.72, 16.05], [-1.86, 11.18, 16.75], [0.19, 5.25, 17.34], [-3.9, 9.65, 17.34], [3.4, 5.1, 17.38], [0.31, 2.35, 17.38], [-1.86, 7.45, 17.4], [-5.57, 7.45, 17.5], [-1.91, 12.91, 18.48], [-1.8, 9.44, 18.48], [1.8, 5.72, 18.85], [-5.51, 9.19, 18.85], [-1.86, 11.18, 19.83], [1.86, 3.73, 19.93], [-0.31, 13.53, 19.95], [-3.4, 8.82, 19.95], [3.9, 5.93, 19.99], [-0.19, 8.98, 19.99], [-5.57, 7.45, 20.58], [3.71, 3.92, 21.28], [-0.0, 3.53, 21.28], [-3.71, 7.46, 21.28], [0.0, 7.44, 21.28], [-1.86, 7.45, 21.99], [0.19, 1.52, 22.57], [3.52, 5.93, 22.57], [-4.02, 8.82, 22.62], [0.31, 6.08, 22.62], [-1.86, 11.18, 22.63], [1.86, 3.73, 22.74], [-1.91, 9.25, 23.76], [5.61, 5.67, 23.7], [1.81, 2.01, 24.12], [1.92, 5.45, 24.1], [-1.93, 7.43, 25.08], [-5.58, 7.45, 25.36], [-0.28, 9.75, 25.29], [4.02, 4.92, 25.02], [-3.55, 9.67, 25.18], [-0.19, 12.69, 25.2], [1.84, 3.76, 25.83], [-3.64, 7.7, 26.49], [-0.15, 7.22, 26.38], [3.68, 3.8, 26.57], [0.07, 3.74, 26.66], [-1.86, 11.22, 27.16], [0.07, 5.39, 27.78], [-3.84, 9.61, 27.7], [3.57, 5.45, 27.58], [0.23, 2.45, 28.01], [-1.85, 7.54, 27.91], [-1.92, 12.95, 28.8], [-1.86, 9.55, 28.81], [-2.67, 11.26, 29.88], [1.86, 7.44, 7.29], [-5.61, 5.82, 8.57], [1.9, 9.07, 8.57], [1.86, 11.17, 9.32], [-0.17, 5.87, 9.62], [3.88, 9.02, 9.61], [-3.6, 5.86, 9.58], [-0.11, 1.58, 9.57], [1.86, 7.45, 10.19], [-3.82, 3.93, 10.84], [0.11, 10.97, 10.84], [3.77, 7.48, 10.75], [7.37, 7.42, 10.75], [5.57, 7.45, 11.52], [0.18, 8.98, 12.13], [-3.89, 5.93, 12.13], [3.42, 8.75, 12.22], [0.3, 13.62, 12.22], [-1.86, 3.73, 11.93], [1.85, 11.18, 12.2], [5.52, 9.18, 13.23], [-1.81, 5.72, 13.23], [1.8, 9.4, 13.6], [1.91, 12.96, 13.6], [5.57, 7.45, 14.6], [1.86, 7.45, 14.7], [-0.31, 2.35, 14.71], [-3.4, 5.1, 14.71], [3.9, 9.65, 14.76], [-0.19, 5.25, 14.76], [1.86, 11.18, 15.34], [3.71, 7.65, 16.05], [0.0, 14.71, 16.05], [-3.71, 3.73, 16.05], [0.0, 11.17, 16.05], [-1.86, 3.73, 16.75], [0.19, 12.7, 17.34], [3.52, 9.65, 17.34], [-4.02, 5.1, 17.38], [0.31, 9.8, 17.38], [5.57, 7.45, 17.4], [1.86, 7.45, 17.5], [-1.91, 5.46, 18.48], [-1.8, 1.99, 18.48], [-5.62, 5.72, 18.85], [1.91, 9.19, 18.85], [-1.86, 3.73, 19.83], [1.86, 11.18, 19.93], [-0.31, 6.08, 19.95], [4.02, 8.82, 19.95], [-3.52, 5.93, 19.99], [-0.19, 1.52, 19.99], [1.86, 7.45, 20.58], [-3.71, 3.92, 21.28], [-0.0, 10.98, 21.28], [3.71, 7.46, 21.28], [-0.0, 14.9, 21.28], [5.57, 7.45, 21.99], [0.19, 8.98, 22.57], [-3.9, 5.93, 22.57], [3.4, 8.82, 22.62], [0.31, 13.53, 22.62], [-1.86, 3.73, 22.63], [1.86, 11.18, 22.74], [5.52, 9.25, 23.77], [-1.81, 5.67, 23.7], [1.82, 9.45, 24.12], [1.92, 12.89, 24.1], [5.51, 7.42, 25.08], [1.85, 7.45, 25.37], [-0.28, 2.32, 25.29], [-3.41, 4.91, 25.02], [3.88, 9.67, 25.18], [-0.19, 5.27, 25.2], [1.84, 11.2, 25.84], [3.8, 7.71, 26.49], [-0.14, 14.63, 26.38], [-3.74, 3.8, 26.58], [0.06, 11.16, 26.66], [-1.86, 3.78, 27.14], [0.07, 12.81, 27.78], [3.6, 9.61, 27.71], [-3.86, 5.45, 27.58], [0.2, 9.85, 28.0], [5.6, 7.53, 27.91], [-1.91, 5.51, 28.8], [-1.82, 2.09, 28.81], [-2.62, 3.79, 29.84], [-5.08, 6.41, 48.47], [1.49, 1.84, 48.45], [-1.37, 2.67, 48.47], [-2.21, 5.53, 48.43], [-6.52, 7.54, 48.6], [0.37, 3.27, 48.71], [-2.76, 3.83, 48.66], [-3.31, 6.92, 48.66], [4.18, 8.07, 47.11], [3.55, 11.15, 47.1], [-3.24, 8.05, 47.11], [7.27, 7.42, 47.08], [-0.97, 5.69, 47.05], [2.2, 12.56, 47.07], [-0.91, 13.17, 47.06], [5.95, 8.8, 47.08], [-5.12, 6.2, 45.45], [1.7, 1.85, 45.45], [-1.4, 2.46, 45.45], [-2.01, 5.57, 45.45], [-6.56, 7.55, 45.47], [0.34, 3.27, 45.48], [-2.78, 3.86, 45.47], [-3.34, 6.95, 45.48], [4.17, 8.06, 43.88], [3.56, 11.16, 43.88], [-3.26, 8.04, 43.88], [7.28, 7.43, 43.88], [-0.98, 5.69, 43.88], [2.2, 12.57, 43.88], [-0.92, 13.17, 43.88], [5.94, 8.8, 43.88], [-5.11, 6.2, 42.28], [1.7, 1.84, 42.28], [-1.4, 2.45, 42.28], [-2.0, 5.56, 42.28], [-6.55, 7.55, 42.28], [0.34, 3.25, 42.28], [-2.78, 3.86, 42.28], [-3.34, 6.94, 42.28], [4.17, 8.06, 40.68], [3.56, 11.16, 40.68], [-3.26, 8.04, 40.68], [7.28, 7.43, 40.68], [-0.98, 5.69, 40.68], [2.2, 12.57, 40.68], [-0.92, 13.17, 40.68], [5.94, 8.8, 40.68], [-5.11, 6.2, 39.09], [1.7, 1.84, 39.09], [-1.4, 2.45, 39.09], [-2.0, 5.56, 39.09], [-6.55, 7.55, 39.09], [0.34, 3.25, 39.09], [-2.78, 3.86, 39.09], [-3.34, 6.94, 39.09], [4.17, 8.06, 37.49], [3.56, 11.16, 37.49], [-3.26, 8.04, 37.49], [7.28, 7.43, 37.49], [-0.98, 5.69, 37.49], [2.2, 12.57, 37.49], [-0.92, 13.17, 37.49], [5.94, 8.8, 37.49], [-5.12, 6.2, 35.9], [1.7, 1.85, 35.9], [-1.4, 2.45, 35.9], [-2.0, 5.56, 35.9], [-6.55, 7.56, 35.91], [0.34, 3.25, 35.89], [-2.77, 3.86, 35.9], [-3.34, 6.93, 35.91], [4.16, 8.07, 34.35], [3.56, 11.17, 34.31], [-3.25, 8.05, 34.35], [7.28, 7.44, 34.34], [-0.98, 5.7, 34.3], [2.2, 12.57, 34.31], [-0.91, 13.17, 34.29], [5.94, 8.81, 34.28], [-5.09, 6.18, 32.69], [1.71, 1.88, 32.68], [-1.41, 2.5, 32.66], [-2.0, 5.53, 32.69], [-6.53, 7.57, 32.76], [0.32, 3.26, 32.67], [-2.78, 3.86, 32.73], [-3.31, 6.91, 32.74], [4.13, 8.26, 31.41], [3.48, 11.17, 31.1], [-3.3, 8.24, 31.42], [7.12, 7.42, 31.4], [-0.93, 5.72, 31.09], [2.26, 12.61, 31.08], [-0.88, 13.2, 31.04], [5.93, 8.75, 31.07], [-1.36, 10.14, 48.47], [5.2, 5.57, 48.45], [2.34, 6.39, 48.47], [1.51, 9.26, 48.43], [-2.8, 11.27, 48.6], [4.08, 7.0, 48.71], [0.95, 7.56, 48.66], [0.4, 10.64, 48.66], [0.47, 4.35, 47.11], [-0.16, 7.43, 47.1], [0.47, 11.77, 47.11], [3.56, 3.69, 47.08], [2.74, 9.42, 47.05], [-1.51, 8.84, 47.07], [-4.62, 9.45, 47.06], [2.24, 5.08, 47.08], [-1.4, 9.93, 45.45], [5.41, 5.57, 45.45], [2.31, 6.19, 45.45], [1.7, 9.29, 45.45], [-2.85, 11.28, 45.47], [4.06, 6.99, 45.48], [0.93, 7.58, 45.47], [0.37, 10.67, 45.48], [0.45, 4.33, 43.88], [-0.15, 7.43, 43.88], [0.45, 11.76, 43.88], [3.57, 3.7, 43.88], [2.73, 9.41, 43.88], [-1.52, 8.84, 43.88], [-4.63, 9.45, 43.88], [2.23, 5.08, 43.88], [-1.4, 9.92, 42.28], [5.41, 5.57, 42.28], [2.31, 6.18, 42.28], [1.71, 9.29, 42.28], [-2.84, 11.28, 42.28], [4.05, 6.98, 42.28], [0.94, 7.58, 42.28], [0.37, 10.67, 42.28], [0.45, 4.33, 40.68], [-0.15, 7.43, 40.68], [0.45, 11.76, 40.68], [3.57, 3.7, 40.68], [2.73, 9.41, 40.68], [-1.52, 8.84, 40.68], [-4.63, 9.45, 40.68], [2.23, 5.08, 40.68], [-1.4, 9.92, 39.09], [5.41, 5.57, 39.09], [2.31, 6.18, 39.09], [1.71, 9.29, 39.09], [-2.84, 11.28, 39.09], [4.05, 6.98, 39.09], [0.94, 7.58, 39.09], [0.37, 10.67, 39.09], [0.45, 4.33, 37.49], [-0.15, 7.43, 37.49], [0.45, 11.76, 37.49], [3.57, 3.7, 37.49], [2.73, 9.41, 37.49], [-1.52, 8.84, 37.49], [-4.63, 9.45, 37.49], [2.23, 5.08, 37.49], [-1.41, 9.93, 35.9], [5.42, 5.57, 35.9], [2.31, 6.17, 35.9], [1.71, 9.29, 35.91], [-2.84, 11.28, 35.9], [4.06, 6.97, 35.91], [0.95, 7.58, 35.91], [0.37, 10.66, 35.9], [0.45, 4.34, 34.32], [-0.15, 7.44, 34.35], [0.46, 11.77, 34.32], [3.56, 3.7, 34.32], [2.72, 9.42, 34.33], [-1.51, 8.86, 34.28], [-4.63, 9.44, 34.32], [2.23, 5.07, 34.31], [-1.42, 9.97, 32.66], [5.42, 5.54, 32.67], [2.35, 6.15, 32.69], [1.72, 9.32, 32.71], [-2.85, 11.28, 32.74], [4.08, 6.95, 32.74], [0.97, 7.59, 32.75], [0.36, 10.68, 32.67], [0.55, 4.57, 31.29], [-0.3, 7.44, 31.38], [0.55, 12.01, 31.29], [3.52, 3.7, 31.1], [2.75, 9.42, 31.21], [-1.51, 8.8, 31.05], [-4.63, 9.43, 31.15], [2.29, 5.07, 31.12]], "relaxed_positions_A": [[-5.57, 7.44, 7.29], [1.82, 5.82, 8.57], [-5.53, 9.07, 8.57], [1.86, 3.72, 9.32], [-0.17, 13.32, 9.62], [-3.54, 9.02, 9.61], [3.83, 5.86, 9.58], [-0.11, 9.03, 9.57], [-5.57, 7.45, 10.19], [3.6, 3.93, 10.84], [0.11, 3.52, 10.84], [-3.66, 7.48, 10.75], [-0.05, 7.42, 10.75], [-1.86, 7.45, 11.52], [0.18, 1.53, 12.13], [3.53, 5.93, 12.13], [-4.0, 8.75, 12.22], [0.3, 6.17, 12.22], [-1.86, 11.18, 11.93], [1.85, 3.73, 12.2], [-1.9, 9.18, 13.23], [5.62, 5.72, 13.23], [1.8, 1.94, 13.6], [1.91, 5.51, 13.6], [-1.86, 7.45, 14.6], [-5.57, 7.45, 14.7], [-0.31, 9.8, 14.71], [4.02, 5.1, 14.71], [-3.52, 9.65, 14.76], [-0.19, 12.7, 14.76], [1.86, 3.73, 15.34], [-3.71, 7.65, 16.05], [0.0, 7.26, 16.05], [3.71, 3.73, 16.05], [0.0, 3.72, 16.05], [-1.86, 11.18, 16.75], [0.19, 5.25, 17.34], [-3.9, 9.65, 17.34], [3.4, 5.1, 17.38], [0.31, 2.35, 17.38], [-1.86, 7.45, 17.4], [-5.57, 7.45, 17.5], [-1.91, 12.91, 18.48], [-1.8, 9.44, 18.48], [1.8, 5.72, 18.85], [-5.51, 9.19, 18.85], [-1.86, 11.18, 19.83], [1.86, 3.73, 19.93], [-0.31, 13.53, 19.95], [-3.4, 8.82, 19.95], [3.9, 5.93, 19.99], [-0.19, 8.98, 19.99], [-5.57, 7.45, 20.58], [3.71, 3.92, 21.28], [0.0, 3.53, 21.28], [-3.71, 7.46, 21.28], [0.0, 7.44, 21.28], [-1.86, 7.45, 21.99], [0.19, 1.52, 22.57], [3.52, 5.93, 22.57], [-4.02, 8.82, 22.62], [0.31, 6.08, 22.62], [-1.86, 11.18, 22.63], [1.86, 3.73, 22.74], [-1.91, 9.24, 23.74], [5.61, 5.68, 23.68], [1.81, 2.01, 24.11], [1.92, 5.45, 24.09], [-1.92, 7.43, 25.06], [-5.58, 7.45, 25.34], [-0.28, 9.74, 25.3], [4.02, 4.92, 25.01], [-3.54, 9.67, 25.17], [-0.2, 12.69, 25.19], [1.84, 3.76, 25.83], [-3.63, 7.7, 26.47], [-0.15, 7.23, 26.36], [3.68, 3.8, 26.55], [0.05, 3.75, 26.64], [-1.86, 11.23, 27.15], [0.08, 5.41, 27.77], [-3.84, 9.61, 27.69], [3.57, 5.45, 27.57], [0.23, 2.48, 28.03], [-1.84, 7.55, 27.89], [-1.91, 12.96, 28.78], [-1.86, 9.56, 28.79], [-2.66, 11.26, 29.87], [1.86, 7.44, 7.29], [-5.61, 5.82, 8.57], [1.9, 9.07, 8.57], [1.86, 11.17, 9.32], [-0.17, 5.87, 9.62], [3.88, 9.02, 9.61], [-3.6, 5.86, 9.58], [-0.11, 1.58, 9.57], [1.86, 7.45, 10.19], [-3.82, 3.93, 10.84], [0.11, 10.97, 10.84], [3.77, 7.48, 10.75], [7.37, 7.42, 10.75], [5.57, 7.45, 11.52], [0.18, 8.98, 12.13], [-3.89, 5.93, 12.13], [3.42, 8.75, 12.22], [0.3, 13.62, 12.22], [-1.86, 3.73, 11.93], [1.85, 11.18, 12.2], [5.52, 9.18, 13.23], [-1.81, 5.72, 13.23], [1.8, 9.4, 13.6], [1.91, 12.96, 13.6], [5.57, 7.45, 14.6], [1.86, 7.45, 14.7], [-0.31, 2.35, 14.71], [-3.4, 5.1, 14.71], [3.9, 9.65, 14.76], [-0.19, 5.25, 14.76], [1.86, 11.18, 15.34], [3.71, 7.65, 16.05], [0.0, 14.71, 16.05], [-3.71, 3.73, 16.05], [0.0, 11.17, 16.05], [-1.86, 3.73, 16.75], [0.19, 12.7, 17.34], [3.52, 9.65, 17.34], [-4.02, 5.1, 17.38], [0.31, 9.8, 17.38], [5.57, 7.45, 17.4], [1.86, 7.45, 17.5], [-1.91, 5.46, 18.48], [-1.8, 1.99, 18.48], [-5.62, 5.72, 18.85], [1.91, 9.19, 18.85], [-1.86, 3.73, 19.83], [1.86, 11.18, 19.93], [-0.31, 6.08, 19.95], [4.02, 8.82, 19.95], [-3.52, 5.93, 19.99], [-0.19, 1.52, 19.99], [1.86, 7.45, 20.58], [-3.71, 3.92, 21.28], [0.0, 10.98, 21.28], [3.71, 7.46, 21.28], [0.0, 14.9, 21.28], [5.57, 7.45, 21.99], [0.19, 8.98, 22.57], [-3.9, 5.93, 22.57], [3.4, 8.82, 22.62], [0.31, 13.53, 22.62], [-1.86, 3.73, 22.63], [1.86, 11.18, 22.74], [5.51, 9.24, 23.74], [-1.81, 5.68, 23.68], [1.81, 9.46, 24.11], [1.92, 12.89, 24.09], [5.51, 7.42, 25.06], [1.85, 7.45, 25.34], [-0.28, 2.3, 25.29], [-3.41, 4.92, 25.01], [3.88, 9.67, 25.18], [-0.19, 5.26, 25.19], [1.84, 11.2, 25.84], [3.8, 7.7, 26.47], [-0.15, 14.65, 26.35], [-3.74, 3.79, 26.56], [0.05, 11.18, 26.64], [-1.86, 3.78, 27.14], [0.08, 12.84, 27.77], [3.6, 9.61, 27.7], [-3.85, 5.44, 27.57], [0.21, 9.91, 28.03], [5.6, 7.53, 27.89], [-1.91, 5.51, 28.77], [-1.82, 2.09, 28.78], [-2.6, 3.8, 29.84], [-5.08, 6.41, 48.47], [1.49, 1.84, 48.45], [-1.37, 2.67, 48.47], [-2.21, 5.53, 48.43], [-6.52, 7.54, 48.61], [0.36, 3.27, 48.71], [-2.77, 3.83, 48.67], [-3.32, 6.92, 48.66], [4.18, 8.07, 47.12], [3.55, 11.15, 47.1], [-3.24, 8.05, 47.11], [7.27, 7.42, 47.08], [-0.98, 5.69, 47.05], [2.19, 12.56, 47.07], [-0.92, 13.17, 47.07], [5.95, 8.8, 47.08], [-5.12, 6.2, 45.46], [1.69, 1.85, 45.45], [-1.4, 2.46, 45.45], [-2.01, 5.57, 45.45], [-6.56, 7.55, 45.47], [0.34, 3.27, 45.49], [-2.78, 3.86, 45.47], [-3.34, 6.95, 45.48], [4.16, 8.06, 43.88], [3.55, 11.16, 43.88], [-3.26, 8.04, 43.88], [7.27, 7.43, 43.88], [-0.99, 5.69, 43.88], [2.19, 12.57, 43.88], [-0.92, 13.17, 43.88], [5.94, 8.8, 43.88], [-5.12, 6.2, 42.28], [1.7, 1.84, 42.28], [-1.41, 2.45, 42.28], [-2.01, 5.56, 42.28], [-6.56, 7.55, 42.28], [0.34, 3.25, 42.28], [-2.78, 3.86, 42.28], [-3.34, 6.94, 42.28], [4.16, 8.06, 40.69], [3.55, 11.16, 40.69], [-3.26, 8.04, 40.69], [7.27, 7.43, 40.69], [-0.99, 5.69, 40.69], [2.19, 12.57, 40.69], [-0.92, 13.17, 40.69], [5.94, 8.8, 40.69], [-5.12, 6.2, 39.09], [1.7, 1.84, 39.09], [-1.41, 2.45, 39.09], [-2.01, 5.56, 39.09], [-6.56, 7.55, 39.09], [0.34, 3.25, 39.09], [-2.78, 3.86, 39.09], [-3.34, 6.94, 39.09], [4.16, 8.06, 37.49], [3.55, 11.16, 37.49], [-3.26, 8.04, 37.49], [7.27, 7.43, 37.49], [-0.99, 5.69, 37.49], [2.19, 12.57, 37.49], [-0.92, 13.17, 37.49], [5.94, 8.8, 37.49], [-5.12, 6.19, 35.9], [1.7, 1.85, 35.9], [-1.41, 2.45, 35.89], [-2.0, 5.56, 35.9], [-6.55, 7.56, 35.91], [0.33, 3.25, 35.89], [-2.77, 3.85, 35.91], [-3.34, 6.93, 35.91], [4.16, 8.07, 34.33], [3.56, 11.16, 34.3], [-3.26, 8.05, 34.34], [7.28, 7.43, 34.34], [-0.98, 5.69, 34.3], [2.19, 12.57, 34.31], [-0.91, 13.17, 34.29], [5.94, 8.81, 34.28], [-5.1, 6.17, 32.67], [1.71, 1.88, 32.68], [-1.42, 2.48, 32.65], [-2.0, 5.53, 32.68], [-6.53, 7.56, 32.75], [0.32, 3.26, 32.66], [-2.77, 3.86, 32.73], [-3.32, 6.91, 32.74], [4.13, 8.25, 31.38], [3.5, 11.17, 31.08], [-3.3, 8.22, 31.39], [7.13, 7.42, 31.37], [-0.93, 5.73, 31.09], [2.26, 12.61, 31.07], [-0.88, 13.2, 31.04], [5.93, 8.74, 31.06], [-1.37, 10.14, 48.47], [5.2, 5.57, 48.45], [2.34, 6.39, 48.47], [1.5, 9.26, 48.43], [-2.81, 11.27, 48.61], [4.08, 7.0, 48.71], [0.94, 7.56, 48.67], [0.39, 10.64, 48.66], [0.46, 4.35, 47.12], [-0.16, 7.43, 47.1], [0.47, 11.77, 47.11], [3.56, 3.69, 47.08], [2.73, 9.42, 47.05], [-1.52, 8.84, 47.07], [-4.63, 9.45, 47.07], [2.23, 5.08, 47.08], [-1.41, 9.93, 45.46], [5.4, 5.57, 45.45], [2.31, 6.19, 45.45], [1.7, 9.29, 45.45], [-2.85, 11.28, 45.47], [4.05, 6.99, 45.49], [0.93, 7.58, 45.47], [0.37, 10.67, 45.48], [0.45, 4.33, 43.88], [-0.16, 7.43, 43.88], [0.45, 11.76, 43.88], [3.56, 3.7, 43.88], [2.72, 9.41, 43.88], [-1.52, 8.84, 43.88], [-4.64, 9.45, 43.88], [2.23, 5.08, 43.88], [-1.41, 9.92, 42.28], [5.41, 5.57, 42.28], [2.31, 6.18, 42.28], [1.71, 9.29, 42.28], [-2.84, 11.28, 42.28], [4.05, 6.98, 42.28], [0.93, 7.58, 42.28], [0.37, 10.67, 42.28], [0.45, 4.33, 40.69], [-0.16, 7.43, 40.69], [0.45, 11.76, 40.69], [3.56, 3.7, 40.69], [2.72, 9.41, 40.69], [-1.52, 8.84, 40.69], [-4.64, 9.45, 40.69], [2.23, 5.08, 40.69], [-1.41, 9.92, 39.09], [5.41, 5.57, 39.09], [2.31, 6.18, 39.09], [1.71, 9.29, 39.09], [-2.84, 11.28, 39.09], [4.05, 6.98, 39.09], [0.93, 7.58, 39.09], [0.37, 10.67, 39.09], [0.45, 4.33, 37.49], [-0.16, 7.43, 37.49], [0.45, 11.76, 37.49], [3.56, 3.7, 37.49], [2.72, 9.41, 37.49], [-1.52, 8.84, 37.49], [-4.64, 9.45, 37.49], [2.23, 5.08, 37.49], [-1.42, 9.92, 35.89], [5.42, 5.57, 35.89], [2.31, 6.17, 35.9], [1.71, 9.29, 35.91], [-2.84, 11.28, 35.91], [4.05, 6.97, 35.9], [0.94, 7.58, 35.91], [0.36, 10.66, 35.89], [0.45, 4.33, 34.3], [-0.16, 7.44, 34.33], [0.46, 11.76, 34.31], [3.56, 3.7, 34.31], [2.72, 9.42, 34.33], [-1.51, 8.85, 34.27], [-4.64, 9.44, 34.32], [2.22, 5.07, 34.31], [-1.42, 9.96, 32.65], [5.42, 5.53, 32.66], [2.34, 6.14, 32.67], [1.72, 9.31, 32.7], [-2.84, 11.28, 32.73], [4.08, 6.94, 32.74], [0.98, 7.59, 32.74], [0.36, 10.68, 32.66], [0.55, 4.54, 31.25], [-0.28, 7.45, 31.36], [0.55, 11.98, 31.25], [3.53, 3.7, 31.09], [2.77, 9.42, 31.21], [-1.52, 8.79, 31.04], [-4.62, 9.44, 31.16], [2.28, 5.07, 31.11]], "largest_force_eV_per_A": 0.014}, "notes_on_the_results": {"warnings": ["Y₃TaO₇'s bare levels, and so the dipole, are those of its partly filled plane, and may be far from a real surface's. So may the line-up, where the crystals hardly bond."]}, "run_times": ["structure search with the learned potential PET-MAD and D3 (368 atoms): 1,138 s on 16 vCPUs (AMD EPYC).", "r²SCAN+rVV10 potentials and edges of a bulk crystal in our DFT code, 2 runs (8 to 22 atoms): 8 to 15 s each on 16 vCPUs (AMD EPYC, Intel Xeon).", "HSE06 band edges of a bulk crystal in our DFT code (22 atoms): 13 s on 60 vCPUs (AMD EPYC).", "HSE06 band edges of a bulk crystal in our DFT code (8 atoms): 14 s on 16 vCPUs (Intel Xeon).", "r²SCAN+rVV10 relaxation of a slab in our DFT code, 3 runs (176 to 368 atoms): 117 to 1,087 s each on 16 vCPUs (AMD EPYC, Intel Xeon).", "r²SCAN+rVV10 single point of a slab in our DFT code, 3 runs (176 to 368 atoms): 81 to 516 s each on 16 vCPUs (AMD EPYC, Intel Xeon)."]}